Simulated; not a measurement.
{"material": "R-3m Bi₂Te₂Se(0001) on P-3m1 TiS₂(0001)", "family": "junctions of semiconductors and insulators", "design": {"substrate": "TiS2", "film": "Bi2Te2Se", "fit": 1}, "method": "One abrupt interface between two stoichiometric slabs in vacuum, at 0 K, with the film strained to the substrate. Indices are on the axes of each space group's standard setting. Each crystal was relaxed beforehand in r²SCAN+rVV10 in VASP. The learned potential PET-MAD ranked its faces and endings, and with D3 chose the arrangement, and but for magnetic metals and some other magnets set the film's thinning and inner displacements and each slab's far face, which DFT holds as they are. r²SCAN+rVV10 in our DFT code (PAW, 480 eV, dipole correction) relaxed up to 6 Å on each side of the interface, and the same atoms of each slab alone, for up to three pairs of endings. The values are those of the pair with the highest work of separation less the cost of its two cuts, which is the potential's less what the bare slabs gain in DFT. Band edges are those of the unstrained bulk crystals in HSE06, plus any spin–orbit shift, lined up by the atoms' potentials in each slab's middle, and followed to the interface along any field there. The spin–orbit shifts of Bi₂Te₂Se are HSE06's own, on that build. They're how far the whole zone's edges move, against the mean potential, when the coupling is turned on.", "check_against_measurements": {"summary": "The valence offsets were compared with published measurements on 103 pairs, whatever face was measured, and the conduction offsets on 40, many of them derived from measured gaps. They were 0.91 and 0.93 eV off (root mean square). Half of the valence offsets were within 0.38 eV, but 19 missed by over 1 eV, and the worst by 3.9 eV. Sorted afterwards, those with a face that is said to be made neutral by a partly filled plane, or with a warning of a field, did no better than predicting no change, and those with a gap of over 6 eV were about 1.2 eV off. The work and the dipole are unchecked. About a fifth of the library was added after this comparison: most of its magnets, ordered alloys and semimetals, every crystal of over 24 atoms, and those with Pr, Nd or a noble gas.", "properties": {"valence offset": {"bar": "missed, with a mean error in a change of 0.92 eV, against a bar of 0.35 and 1.76 for predicting no change", "least_change_taken_as_resolved": "0.95 eV"}, "conduction offset": {"bar": "missed, with a mean error in a change of 0.70 eV, against a bar of 0.35 and 1.42 for predicting no change", "least_change_taken_as_resolved": "0.95 eV"}}}, "known_limit": "Our DFT code often warns that a k-mesh, which is shifted off Γ, lacks the crystal's symmetry. For 107 bulk crystals with that warning, the HSE06 gaps were within 0.1 eV of VASP's. Its effect on the slabs is untested.", "warnings": ["Nothing tests how far the two crystals would react in time, or whether this interface could be grown. Other faces, endings or oxygen contents can give very different values."], "caution": "Some of these results are doubtful; see the notes after them.", "substrate": {"formula": "TiS2", "space_group": "P-3m1", "lattice_lengths_A": [3.412, 3.412, 5.724], "face": "(0001)", "cells_in_the_ending": 1, "outer_planes_before_relaxing": "S, Ti at 1.4 Å, S at 2.8 Å", "on_the_relaxed_bare_face": "each element's outermost atom lies at a depth of 0.0 Å for S and 1.4 Å for Ti", "hse06_gap_eV": 0.61, "r2scan_rvv10_gap_without_spin_orbit_coupling_eV": 0.12, "spin_orbit_coupling_included": false, "bare_ionisation_energy_eV": 6.28, "bare_electron_affinity_eV": 5.67}, "film": {"formula": "Bi2Te2Se", "space_group": "R-3m", "lattice_lengths_A": [4.306, 4.306, 30.945], "face": "(0001)", "cells_in_the_ending": 1, "outer_planes_before_relaxing": "Te, Bi at 1.8 Å", "on_the_relaxed_bare_face": "each element's outermost atom lies at a depth of 0.0 Å for Te, 1.7 Å for Bi and 3.4 Å for Se", "note": "The lattice lengths are the unstrained crystal's, and the bare levels the strained film's.", "hse06_gap_eV": 0.24, "r2scan_rvv10_gap_without_spin_orbit_coupling_eV": 0.54, "spin_orbit_coupling_included": true, "bare_ionisation_energy_eV": 5.59, "bare_electron_affinity_eV": 5.35}, "fit": "4 cells of Bi₂Te₂Se(0001) on 7 of TiS₂(0001), with [11-20] along [5-4-10], in 70.6 Å² and 144 atoms; the film is strained by +4.8% and +4.8% in the plane and −5.5% along its normal", "values": {"valence_offset_eV": 0.2, "conduction_offset_eV": -0.17, "work_of_separation_J_per_m2": 0.26, "shortest_distance_across_A": 3.42, "interface_dipole_eV": -0.49, "alignment": "straddling (type I), with the lower conduction edge in Bi₂Te₂Se and the higher valence edge in Bi₂Te₂Se"}, "standard_errors": {"valence_offset_eV": 0.2, "conduction_offset_eV": 0.2, "interface_dipole_eV": 0.2}, "definitions": {"valence_offset_eV": "The film's valence edge less the substrate's.", "conduction_offset_eV": "The film's conduction edge less the substrate's.", "work_of_separation_J_per_m2": "The energy to part the interface into two relaxed slabs, with the film still strained.", "shortest_distance_across_A": "The shortest distance between an atom of the substrate and one of the film.", "interface_dipole_eV": "How far joining raises the film's levels against the substrate's, from where a common vacuum level puts them.", "standard_errors": "Rough allowances for tied endings, a field in a slab, charge in r²SCAN's bands or a semimetal's gap on the k-mesh. They aren't statistical, and leave out the method's own error."}, "search": ["the learned potential PET-MAD, with D3's dispersion, relaxed 32 placings, and has a work of separation of 0.33 J/m² for this one", "TiS₂ ends, before relaxing and in one cell of its face, in S, Ti at 1.4 Å, S at 2.8 Å", "Bi₂Te₂Se ends, before relaxing and in one cell of its face, in Te, Bi at 1.8 Å"], "other_endings": [], "bonding": "shortest distance across 3.42 Å (Te–S, the film's atom first); contacts within 1.17 times their covalent radii and 0.7 Å of both atoms' shortest: none", "structure": {"cell_A": [[-1.706, 8.865, 0.0], [-6.824, -5.91, 0.0], [0.0, 0.0, 64.0]], "symbols": "S Ti S S Ti S S Ti S S Ti S S Ti S S Ti S S Ti S S Ti S S Ti S S Ti S S Ti S S Ti S S Ti S S Ti S S Ti S S Ti S S Ti S S Ti S S Ti S S Ti S S Ti S S Ti S S Ti S S Ti S S Ti S S Ti S S Ti S S Ti S Te Bi Se Bi Te Te Bi Se Bi Te Te Bi Se Bi Te Te Bi Se Bi Te Te Bi Se Bi Te Te Bi Se Bi Te Te Bi Se Bi Te Te Bi Se Bi Te Te Bi Se Bi Te Te Bi Se Bi Te Te Bi Se Bi Te Te Bi Se Bi Te", "substrate_atoms": 84, "positions_from_the_learned_potential_A": [[-3.41, -1.98, 7.28], [-5.12, -2.97, 8.69], [-5.12, -0.99, 10.09], [-3.41, -1.97, 13.0], [-5.12, -2.96, 14.41], [-5.12, -0.98, 15.81], [-3.41, -1.97, 18.73], [-5.12, -2.96, 20.13], [-5.12, -0.98, 21.54], [-3.4, -1.97, 24.45], [-5.11, -2.95, 25.86], [-5.11, -0.97, 27.23], [-5.12, 0.98, 7.28], [-6.83, -0.01, 8.69], [-6.83, 1.97, 10.09], [-5.12, 0.98, 13.0], [-6.82, -0.0, 14.41], [-6.82, 1.97, 15.81], [-5.12, 0.98, 18.73], [-6.82, -0.0, 20.13], [-6.82, 1.97, 21.54], [-5.1, 0.99, 24.44], [-6.82, 0.0, 25.81], [-6.83, 1.96, 27.23], [-1.71, 0.98, 7.28], [-3.42, -0.01, 8.69], [-3.41, 1.97, 10.09], [-1.71, 0.98, 13.0], [-3.41, -0.0, 14.41], [-3.41, 1.97, 15.81], [-1.71, 0.98, 18.73], [-3.41, -0.0, 20.13], [-3.41, 1.97, 21.54], [-1.7, 0.99, 24.45], [-3.39, 0.01, 25.85], [-3.42, 1.98, 27.27], [-3.41, 3.93, 7.28], [-5.12, 2.94, 8.69], [-5.12, 4.92, 10.09], [-3.41, 3.94, 13.0], [-5.12, 2.96, 14.41], [-5.12, 4.93, 15.81], [-3.41, 3.94, 18.73], [-5.12, 2.96, 20.13], [-5.12, 4.93, 21.54], [-3.4, 3.94, 24.46], [-5.12, 2.97, 25.84], [-5.11, 4.92, 27.28], [-6.83, 3.93, 7.28], [-1.71, 8.85, 8.69], [-6.83, -3.94, 10.09], [-6.82, 3.94, 13.0], [0.0, 0.0, 14.41], [-6.82, -3.94, 15.81], [-6.82, 3.94, 18.73], [0.0, 0.0, 20.13], [-6.82, -3.94, 21.54], [-6.82, 3.94, 24.45], [-1.71, 8.86, 25.85], [-6.81, -3.94, 27.29], [-6.83, -1.98, 7.28], [-1.71, 2.94, 8.69], [-1.71, 4.92, 10.09], [-6.82, -1.97, 13.0], [-1.71, 2.96, 14.41], [-1.71, 4.93, 15.81], [-6.82, -1.97, 18.73], [-1.71, 2.96, 20.13], [-1.71, 4.93, 21.54], [-6.82, -1.98, 24.44], [-1.7, 2.95, 25.87], [-1.68, 4.92, 27.26], [-1.71, 6.89, 7.28], [-3.42, 5.9, 8.69], [-1.71, -0.99, 10.09], [-1.71, 6.9, 13.0], [-3.41, 5.91, 14.41], [-1.71, -0.98, 15.81], [-1.71, 6.9, 18.73], [-3.41, 5.91, 20.13], [-1.71, -0.98, 21.54], [-1.71, 6.9, 24.44], [-3.41, 5.9, 25.86], [-1.7, -0.99, 27.28], [-7.13, 0.18, 56.72], [-4.57, 0.67, 55.08], [-6.27, 2.65, 53.33], [-2.87, -1.3, 51.6], [-4.57, 0.67, 49.95], [-6.28, 2.64, 46.99], [-2.87, -1.3, 45.34], [-4.57, 0.67, 43.59], [-6.28, 2.64, 41.85], [-3.72, 3.14, 40.2], [-4.58, 0.67, 37.24], [-6.28, 2.64, 35.59], [-7.13, 0.17, 33.87], [-4.57, 0.67, 32.07], [-6.25, 2.69, 30.47], [-6.28, -4.25, 56.72], [-5.43, 5.11, 55.08], [-5.42, -1.78, 53.33], [-3.72, 3.14, 51.6], [-5.42, 5.11, 49.95], [-5.43, -1.79, 46.99], [-3.72, 3.13, 45.34], [-5.43, 5.11, 43.59], [-5.42, -1.79, 41.85], [-2.87, -1.3, 40.2], [-5.43, 5.1, 37.24], [-5.43, -1.79, 35.59], [-6.3, -4.25, 33.89], [-5.42, 5.11, 32.12], [-5.44, -1.83, 30.47], [-3.72, 3.14, 56.72], [-1.16, 3.63, 55.08], [-2.86, 5.6, 53.33], [-6.28, -4.25, 51.6], [-1.16, 3.63, 49.95], [-2.87, 5.6, 46.99], [-6.28, -4.25, 45.34], [-1.16, 3.63, 43.59], [-2.87, 5.6, 41.85], [-7.13, 0.18, 40.2], [-1.16, 3.63, 37.24], [-2.87, 5.6, 35.59], [-3.72, 3.12, 33.88], [-1.18, 3.62, 32.08], [-2.89, 5.61, 30.46], [-2.86, -1.3, 56.72], [-2.01, 8.06, 55.08], [-2.01, 1.17, 53.33], [-7.13, 0.18, 51.6], [-2.01, 8.06, 49.95], [-2.02, 1.16, 46.99], [-7.14, 0.18, 45.34], [-2.01, 8.06, 43.59], [-2.01, 1.17, 41.85], [-6.28, -4.25, 40.2], [-2.02, 8.06, 37.24], [-2.02, 1.16, 35.59], [-2.86, -1.27, 33.88], [-2.01, 8.07, 32.08], [-2.0, 1.16, 30.43]], "relaxed_positions_A": [[-3.41, -1.98, 7.28], [-5.12, -2.97, 8.69], [-5.12, -0.99, 10.09], [-3.41, -1.97, 13.0], [-5.12, -2.96, 14.41], [-5.12, -0.98, 15.81], [-3.41, -1.97, 18.73], [-5.12, -2.96, 20.13], [-5.12, -0.98, 21.54], [-3.4, -1.97, 24.44], [-5.11, -2.95, 25.84], [-5.11, -0.97, 27.22], [-5.12, 0.98, 7.28], [-6.83, -0.01, 8.69], [-6.83, 1.97, 10.09], [-5.12, 0.98, 13.0], [-6.82, 0.0, 14.41], [-6.82, 1.97, 15.81], [-5.12, 0.98, 18.73], [-6.82, 0.0, 20.13], [-6.82, 1.97, 21.54], [-5.11, 0.99, 24.43], [-6.82, -0.0, 25.81], [-6.82, 1.96, 27.22], [-1.71, 0.98, 7.28], [-3.42, -0.01, 8.69], [-3.41, 1.97, 10.09], [-1.71, 0.98, 13.0], [-3.41, 0.0, 14.41], [-3.41, 1.97, 15.81], [-1.71, 0.98, 18.73], [-3.41, 0.0, 20.13], [-3.41, 1.97, 21.54], [-1.7, 0.99, 24.45], [-3.4, 0.0, 25.84], [-3.41, 1.97, 27.25], [-3.41, 3.93, 7.28], [-5.12, 2.94, 8.69], [-5.12, 4.92, 10.09], [-3.41, 3.94, 13.0], [-5.12, 2.96, 14.41], [-5.12, 4.93, 15.81], [-3.41, 3.94, 18.73], [-5.12, 2.96, 20.13], [-5.12, 4.93, 21.54], [-3.41, 3.94, 24.45], [-5.12, 2.96, 25.83], [-5.11, 4.92, 27.27], [-6.83, 3.93, 7.28], [-1.71, 8.85, 8.69], [-6.83, -3.94, 10.09], [-6.82, 3.94, 13.0], [0.0, 0.0, 14.41], [-6.82, -3.94, 15.81], [-6.82, 3.94, 18.73], [0.0, 0.0, 20.13], [-6.82, -3.94, 21.54], [-6.82, 3.95, 24.44], [-1.7, 8.86, 25.85], [-6.81, -3.94, 27.27], [-6.83, -1.98, 7.28], [-1.71, 2.94, 8.69], [-1.71, 4.92, 10.09], [-6.82, -1.97, 13.0], [-1.71, 2.96, 14.41], [-1.71, 4.93, 15.81], [-6.82, -1.97, 18.73], [-1.71, 2.96, 20.13], [-1.71, 4.93, 21.54], [-6.82, -1.98, 24.43], [-1.7, 2.95, 25.86], [-1.69, 4.92, 27.24], [-1.71, 6.89, 7.28], [-3.42, 5.9, 8.69], [-1.71, -0.99, 10.09], [-1.71, 6.9, 13.0], [-3.41, 5.91, 14.41], [-1.71, -0.98, 15.81], [-1.71, 6.9, 18.73], [-3.41, 5.91, 20.13], [-1.71, -0.98, 21.54], [-1.71, 6.9, 24.43], [-3.41, 5.91, 25.85], [-1.7, -0.99, 27.26], [-7.12, 0.19, 56.79], [-4.57, 0.69, 55.15], [-6.27, 2.66, 53.39], [-2.86, -1.28, 51.66], [-4.57, 0.69, 50.01], [-6.28, 2.65, 47.06], [-2.87, -1.29, 45.41], [-4.57, 0.69, 43.66], [-6.27, 2.66, 41.91], [-3.71, 3.15, 40.26], [-4.57, 0.68, 37.31], [-6.28, 2.65, 35.66], [-7.12, 0.17, 33.89], [-4.56, 0.67, 32.14], [-6.26, 2.68, 30.51], [-6.27, -4.24, 56.79], [-5.42, 5.12, 55.15], [-5.41, -1.77, 53.39], [-3.71, 3.15, 51.66], [-5.42, 5.12, 50.01], [-5.42, -1.78, 47.06], [-3.72, 3.15, 45.41], [-5.42, 5.12, 43.66], [-5.42, -1.78, 41.91], [-2.86, -1.28, 40.26], [-5.42, 5.12, 37.31], [-5.43, -1.78, 35.66], [-6.3, -4.25, 33.91], [-5.42, 5.11, 32.18], [-5.44, -1.82, 30.51], [-3.71, 3.15, 56.79], [-1.16, 3.64, 55.15], [-2.86, 5.62, 53.39], [-6.27, -4.24, 51.66], [-1.15, 3.64, 50.01], [-2.86, 5.61, 47.06], [-6.28, -4.24, 45.41], [-1.15, 3.64, 43.66], [-2.86, 5.61, 41.91], [-7.13, 0.19, 40.26], [-1.16, 3.64, 37.31], [-2.87, 5.61, 35.66], [-3.72, 3.12, 33.9], [-1.18, 3.63, 32.15], [-2.89, 5.6, 30.5], [-2.86, -1.28, 56.79], [-2.01, 8.07, 55.15], [-2.0, 1.18, 53.39], [-7.13, 0.19, 51.66], [-2.01, 8.07, 50.01], [-2.01, 1.18, 47.06], [-7.13, 0.19, 45.41], [-2.01, 8.07, 43.66], [-2.01, 1.18, 41.91], [-6.27, -4.24, 40.26], [-2.01, 8.07, 37.31], [-2.01, 1.18, 35.66], [-2.86, -1.27, 33.9], [-2.02, 8.07, 32.14], [-2.0, 1.15, 30.47]], "largest_force_eV_per_A": 0.022}, "notes_on_the_results": {"warnings": ["Spin–orbit coupling may close or invert Bi₂Te₂Se's gap, so its edges may be out by a few tenths of an eV.", "In r²SCAN's narrower gaps the two crystals' bands overlap, so charge that passes between them may make the offsets too small.", "The comparison with measurements had no search of the whole zone, and took every spin–orbit shift from r²SCAN, so it doesn't test how the edges of Bi₂Te₂Se are found here."]}, "run_times": ["structure search with the learned potential PET-MAD and D3 (144 atoms): 208 s on 16 vCPUs (AMD EPYC).", "r²SCAN+rVV10 potentials and edges of a bulk crystal in our DFT code, 2 runs (3 to 5 atoms): 8 to 9 s each on 16 vCPUs (AMD EPYC, Intel Xeon).", "HSE06 band edges of a bulk crystal in our DFT code, 2 runs (3 to 5 atoms): 10 to 12 s each on 16 vCPUs (AMD EPYC, Intel Xeon).", "r²SCAN+rVV10 relaxation of a slab in our DFT code, 3 runs (60 to 144 atoms): 25 to 520 s each on 16 vCPUs (AMD EPYC, Intel Xeon).", "r²SCAN+rVV10 single point of a slab in our DFT code (144 atoms): 342 s on 60 vCPUs (Intel Xeon).", "r²SCAN+rVV10 single point of a slab in our DFT code, 2 runs (60 to 84 atoms): 56 to 59 s each on 16 vCPUs (AMD EPYC, Intel Xeon).", "HSE06 band edges of TiS₂, at listed points and over the zone, in our DFT code (3 atoms): 8 s on 16 vCPUs (AMD EPYC).", "HSE06 band edges of Bi₂Te₂Se, at listed points and over the zone, in our DFT code (5 atoms): 17 s on 16 vCPUs (Intel Xeon).", "HSE06 band edges of Bi₂Te₂Se over the zone, without and with spin–orbit coupling, each started from r²SCAN, in our DFT code (5 atoms): 172 s on 16 vCPUs (Intel Xeon)."]}